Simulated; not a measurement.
{"what": "One Ar atom of 50 eV hits Si(100)-(2×1), with one F on each dimer atom, at 75° from the normal, as an ion from a plasma would", "aimed_at": "point 2 of an evenly scattered sequence, travelling at 36° from the x axis", "series": "Other records change one of the energy, the projectile, the angle, the aim and the surface.", "method": "Born–Oppenheimer dynamics on r²SCAN forces from plane-wave PAW DFT in VASP, at a cutoff of 400 eV, with the PAW files Si_GW, H_GW, F_GW_new and Ar_GW, the Γ point, Gaussian smearing of 0.08 eV and no dipole correction. Our script moved the atoms by velocity Verlet, with a varying time step. The slab was relaxed in r²SCAN, to forces of 0.02 eV/Å, and starts at rest, with no thermal or zero-point motion. The Ar arrives as a neutral atom with 50 eV far from the surface, and stands for an ion that has been neutralised on its way in. The atoms at the slab's back are on weak springs, with friction and a mass of at least 16 daltons, so that they take up the shock as a deep solid would. Atoms over 6.1 Å to the side of the first contact have a weaker friction, which takes up what would have spread sideways, unless the projectile has touched them or they're off their sites. Spin-polarised states are tried as atoms come loose. They're also tried every 70 steps while a bond is broken. If a trial's state is lower, and the atom or group that gains the moment is loose, that gets the difference back as motion, having been pulled back by too high a state. Otherwise the difference is lost. Whatever comes clear of the slab is taken out of the cell, and its energy is corrected for the rest of its way by calculating it and the slab apart. The run ends 60 fs after the last atom had 1 eV or was on its way out, or at a limit of time or steps. It goes on for up to 510 fs after the hardest collision while a halogen, or a projectile heavier than He, is driven in and most of the energy is potential, since it may then rebound. If a bond has changed, an atom other than H is over 2 Å from its place, or the slab has gained or lost an atom, it's then relaxed with its back held, which is a sudden quench.", "surface": "The slab was cut from the bulk crystal, with 7 atomic layers and an H-capped back. The lowest 2 layers and their H are held. For this impact it was repeated sideways, to 2 times the area and thickened by 2.7 Å of its crystal. The cell is Si₁₄₄F₁₆H₃₂, over 236 Å², and 13.2 Å thick. Here only 64 atoms count as its back, and the rest are free.", "known_errors": "This is one trajectory, and no yield or mean. The first collision changes smoothly with the aim and the energy, but what leaves and what damage stays can change wholly with a shift of a few tenths of an Å, as a real surface's vibrations would bring. The surface is undamaged, where one under a plasma is soon disordered. The electrons stay in their ground state, so an ion's neutralisation energy and any heating of the electrons are left out. The usual cells' sizes and frictions were tested with the learned potential NEP89 and a ZBL repulsion, on 780 impacts of Ar at 25 to 75 eV on 13 surfaces, against cells of about 800 to 1,500 atoms, which for the amorphous ones were wider but no deeper. The projectile's fate was the same in 97%, and the energy that it kept differed by a mean 0.4% of the impact's. Where either cell lost an atom off its top, both lost as many in about 70%. The counts of broken bonds differed by 28% of their mean. This sort of impact hasn't been checked against measurements.", "depths": "Depths count down from the host's top, which is the highest atom of its own elements in the slab at rest, outside any loose molecule, and are negative above that. Bonds are judged by distance.", "first_atoms_near_the_line_of_flight_in_r²SCAN": [{"atom": "F", "depth_Å": -1.52, "off_the_line_by_Å": 1.24, "bonded_to": "1 Si", "its_shortest_bond_Å": 1.61, "Bader_charge_e": -0.84}, {"atom": "F", "depth_Å": -1.52, "off_the_line_by_Å": 0.74, "bonded_to": "1 Si", "its_shortest_bond_Å": 1.61, "Bader_charge_e": -0.84}, {"atom": "F", "depth_Å": -1.52, "off_the_line_by_Å": 1.48, "bonded_to": "1 Si", "its_shortest_bond_Å": 1.61, "Bader_charge_e": -0.84}, {"atom": "Si", "depth_Å": 0.0, "off_the_line_by_Å": 1.97, "bonded_to": "3 Si and 1 F", "its_shortest_bond_Å": 1.61, "Bader_charge_e": 0.89}], "outcome_in_r²SCAN": "The Ar is reflected, and keeps 42.52 eV (85.0% of its energy). Nothing else leaves within 547 fs. Once relaxed, atoms of the slab that have moved by over 1 Å: 1 Si and 1 F (the deepest began 1.2 Å beneath the host's top). The furthest move is 2.86 Å. Bonds between its remaining atoms that are broken: 1 Si–Si and 1 Si–F. New ones: 1 Si–Si and 1 Si–F (1.63 to 2.47 Å).", "the_trajectory_in_r²SCAN": {"fs": 547, "steps": 267, "the_projectile's_greatest_depth_Å": -3.02, "its_closest_approaches_Å": {"F": 1.67, "Si": 3.11}, "falls_to_a_lower_electronic_state": ["0.01 eV at 388 fs"], "what_came_clear": [{"what": "Ar", "through": "the top", "clear_after_fs": 102, "kinetic_energy_far_away_eV": 42.52, "degrees_from_the_normal": 78, "turned_by_degrees": 27, "cost_of_the_rest_of_its_way_when_taken_out_eV": 0.02}], "greatest_kinetic_energy_of_one_of_the_slab's_atoms_eV": {"Si": {"in_the_trajectory": 3.51, "from_a_head-on_collision_of_two_free_atoms": 48.48}, "F": {"in_the_trajectory": 3.42, "from_a_head-on_collision_of_two_free_atoms": 43.68}}, "where_the_energy_is_at_the_end_eV": {"the_motion_of_all_that_left": 42.52, "the_motion_of_all_that_stayed": 1.86, "potential_energy": 3.68, "taken_up_by_friction": 2.29, "lost_in_changes_of_electronic_state": 0.01, "lost_by_the_total's_error": -0.36}, "some_steps": {"columns": ["fs", "the projectile's depth, Å", "its kinetic energy, eV", "its nearest atom, Å", "the slab's kinetic energy, eV", "the potential energy, eV"], "rows": [[0.8, -4.26, 50.02, "F 3.24", 0.0, -0.02], [5.0, -4.09, 49.97, "F 2.82", 0.0, 0.03], [9.2, -3.93, 49.8, "F 2.50", 0.0, 0.21], [13.4, -3.76, 49.56, "F 2.33", 0.02, 0.45], [17.6, -3.6, 49.57, "F 2.35", 0.05, 0.42], [21.8, -3.45, 49.77, "F 2.56", 0.07, 0.21], [26.0, -3.31, 49.64, "F 2.45", 0.07, 0.34], [30.2, -3.17, 47.9, "F 1.96", 0.15, 2.0], [35.5, -3.04, 42.4, "F 1.67", 1.67, 5.99], [43.7, -3.05, 42.44, "F 2.14", 4.69, 2.92], [61.8, -3.33, 41.48, "F 2.04", 3.86, 4.75], [80.1, -3.83, 42.52, "F 3.13", 3.52, 4.11], [98.2, -4.36, 42.53, "F 3.40", 2.48, 5.15], [138.9, null, null, null, 2.5, 5.06], [516.9, null, null, null, 1.89, 3.76]]}}, "the_hardest_collision": {"about": "The step with the greatest force on the projectile, before anything had left. Its potential energy counts from the slab at rest and the projectile far away, and is a single point in each method on r²SCAN's structures. ", "fs": 35.5, "depth_Å": -3.04, "nearest_atom": "F", "distance_Å": 1.67, "r²SCAN_force_eV_per_Å": 20.1, "the_projectile's_kinetic_energy_eV": 42.4, "potential_energy_eV": {"r²SCAN": 5.99, "r²SCAN+rVV10": 5.91, "PBEsol": 5.61, "RPBE": 6.19}, "the_methods'_spread": "0.58 eV, which is 1% of the impact's energy"}, "afterwards": {"about": "The slab was relaxed in r²SCAN to forces of 0.07 eV/Å, which can leave a few tenths of an eV of strain. The lasting energy is that of this slab, and of each atom or group that was taken out, relaxed and at rest, over the untouched slab's and the free projectile's. The other methods' are single points on r²SCAN's structures. One k-point couples the damage to its periodic images, so each method's value includes +0.14 eV, by which a shifted 2×2 mesh changes r²SCAN's on the same structures. Each atom's places are those of its periodic image that began nearest the first contact, which needn't be the one that was pushed.", "lasting_energy_eV (negative is downhill)": {"r²SCAN": 1.24, "r²SCAN+rVV10": 1.2, "PBEsol": 1.04, "RPBE": 1.25}, "methods_on_its_sign": "they agree", "starting_places_with_no_like_atom_within_1_Å": "1 Si and 1 F", "the_furthest_moves_of_over_1_Å": ["F from 2.07 1.61 1.52 to 4.82 1.67 0.75", "Si from 3.50 2.90 -1.19 to 4.14 2.54 -0.45"]}, "starting_structure": {"about": "36 atoms at and beneath the first contact, relaxed in r²SCAN. All places are in Cartesian Å, with x and y from the aim, and z from the host's top. The line of flight crosses x = y = 0 at z = 3.50.", "cell": [[10.872, 10.872, 0.0], [-10.872, 10.872, 0.0], [0.0, 0.0, 27.2]], "r²SCAN_gap_on_these_k-points_eV": 1.16, "atoms": ["F 2.07 1.61 1.52", "F -0.65 -1.11 1.52", "F 4.79 4.33 1.52", "F -0.40 4.08 1.51", "F -3.12 1.36 1.51", "F 5.03 -1.35 1.51", "F 2.32 -4.07 1.51", "Si 1.69 1.99 0.00", "Si -1.03 -0.73 0.00", "Si -0.02 3.70 0.00", "Si -2.74 0.98 0.00", "Si 5.42 -1.74 0.00", "Si 4.41 4.71 0.00", "Si 2.70 -4.45 0.00", "Si 2.70 6.42 0.00", "Si 0.78 0.18 -1.19", "Si 3.50 2.90 -1.19", "Si -1.94 -2.53 -1.19", "Si -1.82 2.79 -1.20", "Si 3.61 -2.65 -1.20", "Si 0.90 5.51 -1.20", "Si 6.33 0.07 -1.20", "Si -4.54 0.07 -1.20", "Si 2.20 -1.23 -2.46", "Si 4.91 1.49 -2.46", "Si -0.52 -3.95 -2.46", "Si -3.24 4.21 -2.46", "Si -0.52 1.48 -2.67", "Si 2.20 4.20 -2.67", "Si -3.24 -1.23 -2.67", "Si 3.56 0.13 -3.85", "Si 0.84 -2.59 -3.85", "Si 0.84 2.84 -4.00", "Si -1.88 0.12 -4.00", "Si 2.23 1.46 -5.28", "Si -0.49 -1.26 -5.28"]}, "run_times": ["r²SCAN relaxation in VASP (192 atoms): 1,748 s on 32 vCPUs (AMD EPYC).", "single points of a free atom or molecule in VASP, in several spin states (r²SCAN) (1 atoms): 32 s on 16 vCPUs (AMD EPYC).", "a leg of a r²SCAN trajectory in VASP, 4 runs (193 atoms): 4,545 to 7,398 s each on 32 vCPUs (AMD EPYC, Intel Xeon).", "single points in VASP (r²SCAN, r²SCAN+rVV10, PBEsol, RPBE), 3 runs (192 to 193 atoms): 587 to 603 s each on 32 vCPUs (AMD EPYC, Intel Xeon).", "single points of a free atom or molecule in VASP, in several spin states (r²SCAN, r²SCAN+rVV10, PBEsol, RPBE) (1 atoms): 54 s on 16 vCPUs (AMD EPYC).", "r²SCAN relaxation in VASP, after an impact (192 atoms): 2,968 s on 32 vCPUs (AMD EPYC).", "single point in VASP (r²SCAN), 2 runs (192 atoms): 669 to 1,005 s each on 32 vCPUs (AMD EPYC).", "r²SCAN single point in VASP, with Bader's charges by critic2 (192 atoms): 302 s on 32 vCPUs (Intel Xeon)."]}